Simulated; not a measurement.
{"series": "Ti clusters on Pt(111)", "what_changes": "the number of atoms", "about": "These values are gathered from the members' own records, and the series may have further members that aren't given here. A pair of members is compared in the methods that have both. The methods disagree on it if two put it in opposite orders, each by more than any stated margin, and it's otherwise too close to tell if one is within that margin. Signs are counted likewise. A percentage is null where the mean size is within the margin. Agreement between methods doesn't show that they're right.", "quantities": [{"quantity": "binding of the last atom, against a lone adatom, in eV", "methods_and_checks": ["Slab DFT in our DFT code, on the lowest flat and heaped clusters that a search with learned potentials and DFT found. Each semilocal method relaxed those, and any hybrid's or VASP's values are single points. A positive binding is a gain. One that breaks or much stretches a bond of the slab counts as reacted, and is used only where no other was found, or where most clusters react. A cluster is heaped if an atom sits on top of others, or stands over 1.2 Å above one and clearly further from the slab, so an upright one counts. Any other is called flat, and can be tilted, puckered or even three-dimensional. Either may be a saddle. This method missed our own marks against measurements. In r²SCAN+rVV10, dimers' binding on metals had a median error of 47% (0.09 eV; always guessing the measured median gives 34%), too strong in 6 of 14, with the right sign in 10 of 11 changes over 0.1 eV. Lone atoms' binding, nearly all on metals, had a median error of 26% (0.53 eV; always guessing the measured median gives 15%), too strong in 21 of 26, with the right sign in 48 of 62 changes over 0.1 eV. Whether the flat cluster of six is the lower gave the observed wetting in 50 of 59 pairs, and wrongly said 'wets' in 9 and 'does not wet' in 0, while guessing that metals alone are wetted gets 50. No nitride, silica or passivated face was among these. The search can miss a form's lowest cluster, and the slab, its mesh or a sheet's cell can be too small. A search of twice the effort from another seed, on 25 random pairs whose surface mostly stays intact, ended over 0.1 eV lower for 8 of 129 structures and as much higher for 1 (by at most 1.2 eV, or 11% of that one's binding against free atoms). It found 6 forms that the first hadn't, and missed 3. With a denser mesh (and a metal one layer thicker) or a wider sheet, the binding per atom of 12 clusters of four against free atoms moved by at most 0.09 eV (2%). Heaped less flat moved by at most 0.11 eV (10% of its mean size), but for one case whose new search missed the lowest heap, by 2.0 eV."], "members": [{"member": "2 atoms", "note": "Its own record lists doubts.", "r²SCAN+rVV10": 0.84, "PBEsol": 0.76}, {"member": "3 atoms", "note": "A reacted structure lies 2.6 eV lower in r²SCAN+rVV10. Its own record lists doubts.", "r²SCAN+rVV10": -2.77, "PBEsol": -2.64}, {"member": "6 atoms", "note": "A reacted structure lies 7.2 eV lower in r²SCAN+rVV10. Its own record lists doubts.", "r²SCAN+rVV10": -0.53}], "agreement": {"margin": 0.05, "PBEsol against r²SCAN+rVV10": {"on_each_member's_sign": {"agree": 2, "disagree": 0}, "on_each_pair's_order": {"agree": 1, "disagree": 0}, "mean_difference": 0.025, "mean_absolute_difference_as_percent_of_the_mean_size": 5.8, "mean_absolute_difference_in_changes_between_members_as_percent_of_their_mean_size": 5.8}}}, {"quantity": "energy per atom over the bulk metal, in eV", "methods_and_checks": ["Slab DFT in our DFT code, on the lowest flat and heaped clusters that a search with learned potentials and DFT found. Each semilocal method relaxed those, and any hybrid's or VASP's values are single points. A positive binding is a gain. One that breaks or much stretches a bond of the slab counts as reacted, and is used only where no other was found, or where most clusters react. A cluster is heaped if an atom sits on top of others, or stands over 1.2 Å above one and clearly further from the slab, so an upright one counts. Any other is called flat, and can be tilted, puckered or even three-dimensional. Either may be a saddle. This method missed our own marks against measurements. In r²SCAN+rVV10, dimers' binding on metals had a median error of 47% (0.09 eV; always guessing the measured median gives 34%), too strong in 6 of 14, with the right sign in 10 of 11 changes over 0.1 eV. Lone atoms' binding, nearly all on metals, had a median error of 26% (0.53 eV; always guessing the measured median gives 15%), too strong in 21 of 26, with the right sign in 48 of 62 changes over 0.1 eV. Whether the flat cluster of six is the lower gave the observed wetting in 50 of 59 pairs, and wrongly said 'wets' in 9 and 'does not wet' in 0, while guessing that metals alone are wetted gets 50. No nitride, silica or passivated face was among these. The search can miss a form's lowest cluster, and the slab, its mesh or a sheet's cell can be too small. A search of twice the effort from another seed, on 25 random pairs whose surface mostly stays intact, ended over 0.1 eV lower for 8 of 129 structures and as much higher for 1 (by at most 1.2 eV, or 11% of that one's binding against free atoms). It found 6 forms that the first hadn't, and missed 3. With a denser mesh (and a metal one layer thicker) or a wider sheet, the binding per atom of 12 clusters of four against free atoms moved by at most 0.09 eV (2%). Heaped less flat moved by at most 0.11 eV (10% of its mean size), but for one case whose new search missed the lowest heap, by 2.0 eV."], "members": [{"member": "2 atoms", "note": "Its own record lists doubts.", "r²SCAN+rVV10": -2.2, "PBEsol": -1.92}, {"member": "3 atoms", "note": "A reacted structure lies 2.6 eV lower in r²SCAN+rVV10. Its own record lists doubts.", "r²SCAN+rVV10": -1.14, "RPBE": -0.9, "PBEsol": -0.91}, {"member": "5 atoms", "note": "Its own record lists doubts.", "r²SCAN+rVV10": -0.91, "RPBE": -0.68, "PBEsol": -0.72}, {"member": "6 atoms", "note": "A reacted structure lies 7.2 eV lower in r²SCAN+rVV10. Its own record lists doubts.", "r²SCAN+rVV10": -0.97}], "agreement": {"margin": 0.04, "all methods": {"on_each_member's_sign": {"agree": 3, "disagree": 0}, "on_each_pair's_order": {"agree": 3, "disagree": 0}}, "PBEsol against r²SCAN+rVV10": {"on_each_member's_sign": {"agree": 3, "disagree": 0}, "on_each_pair's_order": {"agree": 3, "disagree": 0}, "mean_difference": 0.233, "mean_absolute_difference_as_percent_of_the_mean_size": 16.5, "mean_absolute_difference_in_changes_between_members_as_percent_of_their_mean_size": 7.0}, "RPBE against r²SCAN+rVV10": {"on_each_member's_sign": {"agree": 2, "disagree": 0}, "on_each_pair's_order": {"agree": 1, "disagree": 0}, "mean_difference": 0.235, "mean_absolute_difference_as_percent_of_the_mean_size": 22.9, "mean_absolute_difference_in_changes_between_members_as_percent_of_their_mean_size": 4.3}}}, {"quantity": "heaped less flat, for the whole cluster (positive if flat is lower), in eV", "methods_and_checks": ["Slab DFT in our DFT code, on the lowest flat and heaped clusters that a search with learned potentials and DFT found. Each semilocal method relaxed those, and any hybrid's or VASP's values are single points. A positive binding is a gain. One that breaks or much stretches a bond of the slab counts as reacted, and is used only where no other was found, or where most clusters react. A cluster is heaped if an atom sits on top of others, or stands over 1.2 Å above one and clearly further from the slab, so an upright one counts. Any other is called flat, and can be tilted, puckered or even three-dimensional. Either may be a saddle. This method missed our own marks against measurements. In r²SCAN+rVV10, dimers' binding on metals had a median error of 47% (0.09 eV; always guessing the measured median gives 34%), too strong in 6 of 14, with the right sign in 10 of 11 changes over 0.1 eV. Lone atoms' binding, nearly all on metals, had a median error of 26% (0.53 eV; always guessing the measured median gives 15%), too strong in 21 of 26, with the right sign in 48 of 62 changes over 0.1 eV. Whether the flat cluster of six is the lower gave the observed wetting in 50 of 59 pairs, and wrongly said 'wets' in 9 and 'does not wet' in 0, while guessing that metals alone are wetted gets 50. No nitride, silica or passivated face was among these. The search can miss a form's lowest cluster, and the slab, its mesh or a sheet's cell can be too small. A search of twice the effort from another seed, on 25 random pairs whose surface mostly stays intact, ended over 0.1 eV lower for 8 of 129 structures and as much higher for 1 (by at most 1.2 eV, or 11% of that one's binding against free atoms). It found 6 forms that the first hadn't, and missed 3. With a denser mesh (and a metal one layer thicker) or a wider sheet, the binding per atom of 12 clusters of four against free atoms moved by at most 0.09 eV (2%). Heaped less flat moved by at most 0.11 eV (10% of its mean size), but for one case whose new search missed the lowest heap, by 2.0 eV."], "members": [{"member": "5 atoms", "note": "Its own record lists doubts.", "r²SCAN+rVV10": 1.87, "RPBE": 1.57, "PBEsol": 1.91}, {"member": "6 atoms", "note": "A reacted structure lies 7.2 eV lower in r²SCAN+rVV10. Its own record lists doubts.", "r²SCAN+rVV10": 2.39}]}]}